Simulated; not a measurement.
{"formula": "Tl2MgSn2S6", "space_group": "C2/m", "property": "orbital make-up of the electronic states", "method": {"name": "r²SCAN+rVV10, with Löwdin's projections of the states", "program": "our DFT code", "known_error": "In our tests on 61 crystals, our DFT code and VASP agreed within 0.05 eV on a centre and 1 point on a share nine times in ten, but another choice of orbitals often changes a share by 10 to 60% of itself, and typically moves a centre by 0.1 eV, or by 0.3 for an early metal's d and 0.7 for a metal's p."}, "notes": ["Our DFT code projects the states on free atoms' orbitals, made orthogonal by Löwdin's method, and our own script averages over energy, so counts and shares are approximate.", "A shell's centre is the mean energy of the middle 80% of its filled states, over all its element's atoms, and its marks are the means around their 10% and 90% points. Its count includes its share of the bonds, so a formally empty shell has one too.", "Energies are from the valence-band top, and states are counted down to −17 eV. A shell may have gaps between its marks, so its centre is a mean and needn't be a level. Weight in a distant band can pull a mark far out, and the centre too.", "The shares of the highest filled and the lowest empty state are means over any states that are degenerate with them. Those within 0.3 eV can differ, since a flatter band nearby can outweigh that state.", "The rest of the states lies in shells that aren't named, such as most elements' outer s, or in no orbital, as between the atoms. Most metals' empty p shells aren't projected on, so their neighbours' counts and shares take in part of that weight.", "These states are calculated without spin–orbit coupling, which would split Sn 5p and Tl 6p.", "The remaining notes are on the crystal's structure and ground state.", "Without spin–orbit coupling, a narrow gap in r²SCAN+rVV10 of a compound of Sb, Te, Hg or Tl can be too wide as well as too narrow."], "values": {"filled_shells": {"Tl 6s": {"electrons_per_atom": 1.9, "centre_eV": -4.36, "lower_mark_eV": -6.4, "upper_mark_eV": -0.9}, "Tl 6p": {"electrons_per_atom": 0.9, "centre_eV": null, "lower_mark_eV": null, "upper_mark_eV": -1.5}, "Sn 5s": {"electrons_per_atom": 1.2, "centre_eV": -8.21, "lower_mark_eV": -13.9, "upper_mark_eV": -5.7}, "Sn 5p": {"electrons_per_atom": 2.0, "centre_eV": null, "lower_mark_eV": null, "upper_mark_eV": -2.5}, "S 3p": {"electrons_per_atom": 4.7, "centre_eV": -2.47, "lower_mark_eV": -5.5, "upper_mark_eV": -0.9}}, "shares_within_0.3_eV_of_the_valence_band_top_percent": {"S 3p": 76, "Tl 6s": 20, "Tl 6p": 1, "Sn 5p": 1, "the rest": 3}, "shares_within_0.3_eV_of_the_conduction_band_bottom_percent": {"S 3p": 42, "Sn 5s": 33, "Tl 6p": 15, "Sn 5p": 1, "the rest": 8}, "shares_of_the_highest_filled_state_percent": {"S 3p": 77, "Tl 6s": 20, "Sn 5p": 1, "the rest": 2}, "shares_of_the_lowest_empty_state_percent": {"S 3p": 40, "Sn 5s": 34, "Tl 6p": 17, "Sn 5p": 1, "the rest": 8}}, "structure": {"cell": {"a": 6.469, "b": 11.167, "c": 7.813, "beta": 105.46}, "sites": [["Tl", "4g", 0, 0.1626, 0], ["Mg", "2c", 0, 0, 0.5], ["Sn", "4h", 0, 0.3327, 0.5], ["S", "4i", 0.2802, 0, 0.3116], ["S", "8j", 0.231, 0.1697, 0.6909]], "relaxed_in": "r²SCAN+rVV10", "starting_structure": "a guess, made by putting other elements into another crystal's structure, and relaxing or resizing it with learned potentials"}, "ground_state": {"method": "r²SCAN+rVV10", "program": "our DFT code", "energy_above_hull_meV_per_atom": 0, "magnetic_order": "none"}, "notes_on_the_results": {"notes": ["Part of Tl 6p lies far down, among the s bands, which pull its lower mark down to −12.9 eV, and can pull its centre too, which comes out at −4.86 eV, so neither is given as a value.", "Part of Sn 5p lies far down, among the s bands, which pull its lower mark down to −13.0 eV, and can pull its centre too, which comes out at −6.27 eV, so neither is given as a value."]}, "run_times": {"this_property": ["Our DFT code, r²SCAN+rVV10 single point with density of states (11 atoms, 100 k-points, 800-point k-mesh for the density of states): 22 s on 16 vCPUs (AMD EPYC)."]}}